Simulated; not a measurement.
{"subject": "Diffusion of S in place of Al, with one Al vacancy, along the coincidence interface of Al-terminated θ-CuAl2(001) with TiN(001)", "series": ["Vacancies, alone or with a guest, diffusing along the coincidence interface of Al-terminated θ-CuAl2(001) with TiN(001), in which the moving element changes", "Diffusion of S in place of Al, with one Al vacancy, along interfaces of CuAl2 (θ phase), in which the liner or cap changes"], "method": "Plane-wave PAW r²SCAN, at a cutoff of 510 eV, with no spin–orbit coupling, zero-point energy, tunnelling or entropy. The periodic cell has 136 sites and one defect, 8.5 Å from its images. Its size is fixed, as are the atoms at its second interface, 15.1 Å away through the CuAl2 and 8.5 Å on the other side. The perfect crystal's cell has 96 sites, and meshes that are about as dense. A learned potential proposed the defect's forms and the hops between them, some of several atoms at once, from 4.5 Å into the CuAl2, where heights are negative, to 1.0 Å beyond the interface. The guest wasn't tried on the sites of the TiN or inside that, where it may lie lower. An optimiser of ours then relaxed on r²SCAN's forces the forms that might be lowest, and the forms and saddles of the lowest routes, aiming at 0.03 eV/Å, on 5 k-points and with a Gaussian smearing of 0.25 eV. Those runs had no spin. It passed by those of the host's hops that the potential, corrected by the case's DFT results, put about 0.3 eV or more under their route's top. Hops in which atoms pass from site to site in a ring round the cell, or that take an antisite about half its width from the rest of the defect, were left out. Each relaxed hop was traced from end to end, in steps that move no atom by more than about 1 Å, so a short one may have no points but its ends and its top. No frequencies were calculated. Each energy is a single point on 35 k-points, with a search for lower electronic states, extrapolated from a smearing of 0.15 eV. There the program solves a few k-points and interpolates to the rest, and the search's trials take a coarser mesh. The other methods are such single points on r²SCAN's deciding structures, on 35 k-points, scaled to their own volume of CuAl2: PBEsol (480 eV, lengths × 1.0011) and RPBE (480 eV, lengths × 1.0199). Lengths, charges and moments are r²SCAN's. A route is a chain of hops that carries S on without end, at least partly along the named direction, and its migration barrier is its highest point over that defect's lowest form. A guest and its vacancy or extra atom travel together, within about half the cell's width, so routes on which they part are left out. Of the host's atoms only Al was sent from site to site, so forms and routes with antisites weren't sought, though any that turned up count. They could raise or lower the barrier. Each migration barrier counts from the lowest state in its own cell, so where the interface binds the mover it can have a higher one than the crystal and still carry more.", "known_errors": "In random cases without a gap, a second search, twice as hard and on another potential, changed the easiest direction's value by 0.03 eV on average (2% of the mean value), and by over 0.1 eV in 4 of 32, and the other direction's by 0.02 eV on average (1% of the mean value), and by over 0.1 eV in 3 of 32. In tests, mostly of metals' grain boundaries, a new search in a cell of about twice the area changed the easiest direction's value by 0.15 eV on average (8% of the mean value), and by over 0.1 eV in 7 of 12, and the other direction's by 0.13 eV on average (6% of the mean value), and by over 0.1 eV in 3 of 11. One ordered boundary or interface at 0 K isn't a real one, which is more disordered and has many routes. ", "lab_check": "This sort missed its lab check, of activation energies along wires' interfaces. Differences between liners or caps were off by 0.39 eV, or 128% of their measured size. Real liners and caps are often amorphous, and ours are crystals.", "clean_interface": {"method": "r²SCAN", "surface_cells_of_wire_and_partner": [1, 4], "angle_between_their_shortest_lattice_vectors_deg": 0.0, "wire_strain_percent": 0, "partner_principal_strains_percent": [0.3, 0.3], "wire_thickness_A": 15.1, "partner_thickness_A": 8.5, "wire_atoms_in_a_full_layer": 12, "wire_atoms_added_at_the_interface": 0, "wires_outer_layers": [{"atoms": 8, "spacing_from_the_partners_first_layer_A": 2.02}, {"atoms": 4, "spacing_from_the_partners_first_layer_A": 3.23}], "pairs_across_the_interface": {"Al-N": {"shortest_A": 1.96, "within_2.3_A": {"pairs_per_nm2": 11.1, "mean_A": 1.96}}, "Al-Ti": {"shortest_A": 2.92, "within_3.37_A": {"pairs_per_nm2": 44.4, "mean_A": 2.97}}, "Cu-N": {"shortest_A": 3.82}, "Cu-Ti": {"shortest_A": 3.28, "within_3.5_A": {"pairs_per_nm2": 5.6, "mean_A": 3.28}}}, "work_of_separation_J_m2": 1.68, "work_of_adhesion_against_a_perfect_face_J_m2": 1.68, "work_of_parting_one_layer_within_the_wire_J_m2": 2.53, "found_by": "learned potentials' searches over translations and the number of the wire's formula units, with the lowest forms relaxed in r²SCAN. The orientation and termination were chosen, and the interface was kept sharp."}, "in_the_perfect_crystal": [{"defect": "S in place of Al, with one Al vacancy", "searched": {"PET-MAD": {"starts": 122, "forms": 43, "paths": 248}, "r²SCAN": {"forms": 5, "paths": 3, "further_tops_looked_at": 3}}, "forms": [{"form": "A", "S": {"neighbours_A": {"Al": [2.36, 2.37, 2.41], "Cu": [2.44, 2.45]}, "next_atom_beyond_those_A": 3.29, "Voronoi_volume_A3": 17.4, "from_the_nearest_Al_site_A": 1.11}, "emptiest_Al_site_before_it_was_emptied": {"neighbours_A": {"Cu": [2.56, 2.56, 2.56, 2.56], "Al": [2.7, 2.85, 2.85, 3.07, 3.07, 3.07, 3.07, 3.19, 3.19, 3.19, 3.19]}, "next_atom_beyond_those_A": 4.24, "Voronoi_volume_A3": 15.6}, "nearest_atom_to_that_site_now_A": 2.43, "S_to_that_A": 2.43, "over_the_lowest_form_eV": {"r²SCAN": 0.0}}, {"form": "B", "S": {"neighbours_A": {"Al": [2.31, 2.38, 2.67], "Cu": [2.33, 2.58]}, "next_atom_beyond_those_A": 3.09, "Voronoi_volume_A3": 18.2, "from_the_nearest_Al_site_A": 1.21, "Bader_charge_e": -1.41}, "emptiest_Al_site_before_it_was_emptied": {"neighbours_A": {"Cu": [2.56, 2.56, 2.56, 2.56], "Al": [2.7, 2.85, 2.85, 3.07, 3.07, 3.07, 3.07, 3.19, 3.19, 3.19, 3.19]}, "next_atom_beyond_those_A": 4.24, "Voronoi_volume_A3": 15.6}, "nearest_atom_to_that_site_now_A": 1.95, "S_to_that_A": 1.95, "over_the_lowest_form_eV": {"r²SCAN": 0.01}}, {"form": "C", "S": {"neighbours_A": {"Al": [2.29, 2.38, 2.43], "Cu": [2.39]}, "next_atom_beyond_those_A": 2.82, "Voronoi_volume_A3": 17.0, "from_the_nearest_Al_site_A": 1.17, "Bader_charge_e": -1.6}, "emptiest_Al_site_before_it_was_emptied": {"neighbours_A": {"Cu": [2.56, 2.56, 2.56, 2.56], "Al": [2.7, 2.85, 2.85, 3.07, 3.07, 3.07, 3.07, 3.19, 3.19, 3.19, 3.19]}, "next_atom_beyond_those_A": 4.24, "Voronoi_volume_A3": 15.6}, "nearest_atom_to_that_site_now_A": 2.58, "S_to_that_A": 2.87, "over_the_lowest_form_eV": {"r²SCAN": 0.35}}], "main_hops": [{"hop": 1, "between_forms": ["B", "C"], "atoms_that_move_A": [["Al", 2.84], ["S", 0.84]], "S_at_the_top": {"neighbours_A": {"Al": [2.35, 2.36, 2.42, 2.74], "Cu": [2.47, 2.72]}, "next_atom_beyond_those_A": 3.26, "Voronoi_volume_A3": 17.1, "Bader_charge_e": -1.6}, "top_over_its_two_ends_eV": {"r²SCAN": [0.89, 0.55]}, "top_over_the_lowest_form_eV": {"r²SCAN": 0.9}}], "lowest_route_in_any_direction": {"hops_in_a_repeat": 14, "repeat_A": 4.8, "highest_hop": 1, "migration_barrier_eV": {"r²SCAN": 0.9, "PBEsol": 0.86, "RPBE": 0.8}}}], "at_the_interface": [{"defect": "S in place of Al, with one Al vacancy", "searched": {"PET-MAD": {"starts": 314, "forms": 79, "paths": 585}, "r²SCAN": {"forms": 14, "paths": 12, "further_tops_looked_at": 11}}, "forms": [{"form": "A", "S": {"height_A": -1.85, "neighbours_A": {"Al": [2.47, 2.58, 2.59], "Cu": [2.57, 2.57]}, "next_atom_beyond_those_A": 2.95, "Voronoi_volume_A3": 19.0, "from_the_nearest_Al_site_A": 1.67}, "emptiest_Al_site_before_it_was_emptied": {"height_A": -3.63, "neighbours_A": {"Cu": [2.51, 2.51, 2.67, 2.67], "Al": [2.67, 2.76, 2.8, 3.01, 3.01, 3.2, 3.2, 3.2, 3.2]}, "next_atom_beyond_those_A": 3.59, "Voronoi_volume_A3": 16.2}, "nearest_atom_to_that_site_now_A": 1.88, "S_to_that_A": 1.88, "over_the_lowest_form_eV": {"r²SCAN": 0.0}}, {"form": "B", "S": {"height_A": -1.98, "neighbours_A": {"Al": [2.28, 2.44, 2.48]}, "next_atom_beyond_those_A": 2.98, "Voronoi_volume_A3": 19.9, "from_the_nearest_Al_site_A": 1.63, "Bader_charge_e": -1.6}, "emptiest_Al_site_before_it_was_emptied": {"height_A": -1.01, "neighbours_A": {"N": [1.96]}, "next_atom_beyond_those_A": 2.44, "Voronoi_volume_A3": 15.6}, "nearest_atom_to_that_site_now_A": 1.55, "S_to_that_A": 2.2, "host_atoms_well_off_their_sites": 1, "over_the_lowest_form_eV": {"r²SCAN": 0.09}}, {"form": "C", "S": {"height_A": -1.81, "neighbours_A": {"Al": [2.28, 2.51], "Cu": [2.35]}, "next_atom_beyond_those_A": 2.9, "Voronoi_volume_A3": 18.2, "from_the_nearest_Al_site_A": 1.82}, "emptiest_Al_site_before_it_was_emptied": {"height_A": -1.01, "neighbours_A": {"N": [1.96]}, "next_atom_beyond_those_A": 2.44, "Voronoi_volume_A3": 15.6}, "nearest_atom_to_that_site_now_A": 1.96, "S_to_that_A": 1.96, "over_the_lowest_form_eV": {"r²SCAN": 0.12}}, {"form": "D", "S": {"height_A": -1.39, "neighbours_A": {"Al": [2.31, 2.41], "Ti": [2.47], "Cu": [2.66]}, "next_atom_beyond_those_A": 2.93, "Voronoi_volume_A3": 18.9, "from_the_nearest_Al_site_A": 1.97, "Bader_charge_e": -1.53}, "emptiest_Al_site_before_it_was_emptied": {"height_A": -1.01, "neighbours_A": {"N": [1.96]}, "next_atom_beyond_those_A": 2.44, "Voronoi_volume_A3": 15.6}, "nearest_atom_to_that_site_now_A": 1.58, "S_to_that_A": 2.09, "host_atoms_well_off_their_sites": 1, "over_the_lowest_form_eV": {"r²SCAN": 0.17}}, {"form": "E", "S": {"height_A": -1.75, "neighbours_A": {"Al": [2.29, 2.4, 2.57, 2.63], "Ti": [2.85]}, "next_atom_beyond_those_A": 2.96, "Voronoi_volume_A3": 18.1, "from_the_nearest_Al_site_A": 1.8}, "emptiest_Al_site_before_it_was_emptied": {"height_A": -1.01, "neighbours_A": {"N": [1.96]}, "next_atom_beyond_those_A": 2.44, "Voronoi_volume_A3": 15.6}, "nearest_atom_to_that_site_now_A": 1.72, "S_to_that_A": 4.28, "host_atoms_well_off_their_sites": 1, "over_the_lowest_form_eV": {"r²SCAN": 0.31}}], "main_hops": [{"hop": 1, "between_forms": ["E", "D"], "atoms_that_move_A": [["S", 2.46], ["Al", 0.9]], "S_at_the_top": {"height_A": -1.44, "neighbours_A": {"Al": [2.26, 2.35]}, "next_atom_beyond_those_A": 2.71, "Voronoi_volume_A3": 20.3, "Bader_charge_e": -1.49}, "top_over_its_two_ends_eV": {"r²SCAN": [0.23, 0.37]}, "top_over_the_lowest_form_eV": {"r²SCAN": 0.53}}, {"hop": 2, "between_forms": ["one that isn't listed", "one that isn't listed"], "atoms_that_move_A": [["Al", 1.66], ["Al", 1.53]], "Al_at_the_top": {"height_A": -3.38, "neighbours_A": {"S": [2.39], "Cu": [2.55, 2.56, 2.57, 2.65], "Al": [2.6, 2.66]}, "next_atom_beyond_those_A": 3.58, "Voronoi_volume_A3": 18.4, "Bader_charge_e": 1.3}, "top_over_the_lowest_form_eV": {"r²SCAN": 1.01}}, {"hop": 3, "between_forms": ["one that isn't listed", "one that isn't listed"], "atoms_that_move_A": [["Al", 1.74], ["Al", 1.62]], "Al_at_the_top": {"height_A": -3.51, "neighbours_A": {"S": [2.35], "Cu": [2.53, 2.55, 3.02], "Al": [2.67, 2.84]}, "next_atom_beyond_those_A": 3.18, "Voronoi_volume_A3": 18.5}, "top_over_the_lowest_form_eV": {"r²SCAN": 1.01}}, {"hop": 4, "between_forms": ["C", "B"], "atoms_that_move_A": [["Cu", 2.7]], "Cu_at_the_top": {"height_A": -1.79, "neighbours_A": {"S": [2.26], "Al": [2.33, 2.5, 2.52]}, "next_atom_beyond_those_A": 3.0, "Voronoi_volume_A3": 17.1}, "top_over_its_two_ends_eV": {"r²SCAN": [0.94, 0.97]}, "top_over_the_lowest_form_eV": {"r²SCAN": 1.06}}], "lowest_route_along_[010]": {"hops_in_a_repeat": 22, "repeat_A": {"[010]": 6.0, "[-100]": 6.0}, "highest_hop": 4, "migration_barrier_eV": {"r²SCAN": 1.06, "PBEsol": 1.08, "RPBE": 0.87}}, "lowest_route_along_[-100]": {"hops_in_a_repeat": 22, "repeat_A": {"[010]": 6.0, "[-100]": 6.0}, "highest_hop": 4, "migration_barrier_eV": {"r²SCAN": 1.06, "PBEsol": 1.08, "RPBE": 0.87}}}], "result": {"in the perfect crystal": {"migration_barrier_eV": {"r²SCAN": 0.9, "PBEsol": 0.86, "RPBE": 0.8}}, "along [010]": {"migration_barrier_eV": {"r²SCAN": 1.06, "PBEsol": 1.08, "RPBE": 0.87}}, "along [-100]": {"migration_barrier_eV": {"r²SCAN": 1.06, "PBEsol": 1.08, "RPBE": 0.87}}, "segregation_energy_eV_negative_if_bound": {"r²SCAN": -0.8, "PBEsol": -0.56, "RPBE": -0.68}, "easiest_top_over_the_lowest_state_in_the_perfect_crystal_eV": {"r²SCAN": 0.26, "PBEsol": 0.52, "RPBE": 0.19}, "easiest_direction_less_the_perfect_crystal_eV": {"r²SCAN": 0.16, "PBEsol": 0.22, "RPBE": 0.07}, "agreement": "The methods agree on the sign. In r²SCAN, PBEsol and RPBE the migration barrier is higher along the interface. They span 0.15 eV, or 68% of the largest.", "with_the_segregation_energy_counted": {"about": "That difference plus the segregation energy is the change in the activation energy of the flux that this defect carries, while it's dilute and in equilibrium with the perfect crystal. A strongly bound one soon fills its sites, and then gains less. Another defect may carry more.", "easiest_direction_less_the_perfect_crystal_eV": {"r²SCAN": -0.64, "PBEsol": -0.34, "RPBE": -0.61}, "agreement": "The methods agree on the sign. In r²SCAN, PBEsol and RPBE that flux has a lower activation energy along the interface. They span 0.30 eV, or 47% of the largest."}, "log10_rates": {"about": "The common logarithm of (kT/h) exp(−E/kT), per second, with that migration barrier as E. The prefactor is assumed, and entropies and correlation are left out, so it may be off by a few powers of ten. It's for a defect that is already there.", "at_100_C": {"easiest direction": {"r²SCAN": -1.4, "PBEsol": -1.7, "RPBE": 1.1, "spread": 2.8}, "perfect crystal": {"r²SCAN": 0.7, "PBEsol": 1.3, "RPBE": 2.1, "spread": 1.4}}, "at_400_C": {"easiest direction": {"r²SCAN": 5.2, "PBEsol": 5.1, "RPBE": 6.6, "spread": 1.5}, "perfect crystal": {"r²SCAN": 6.4, "PBEsol": 6.7, "RPBE": 7.2, "spread": 0.8}}}}, "structures": {"of": "S in place of Al, with one Al vacancy, at the interface, relaxed in r²SCAN", "cell_A": [[6.0007, 6.0007, 0.0], [-6.0007, 6.0007, 0.0], [0.0, 0.0, 23.5933]], "interface_at_z_A": 11.8, "symbols": "Cu Cu Ti N Ti N Ti N Ti N Cu Cu Ti N Ti N Ti N Ti N Al Al Al Al Al Al Al Al Cu Cu Cu Cu Cu Cu Cu Cu Cu Cu Ti N Ti N Ti N Ti N Ti N Ti N Ti N Ti N Ti N Ti N Ti N Ti N Cu Cu Cu Cu Cu Cu Cu Cu Cu Cu Ti N Ti N Ti N Ti N Ti N Ti N Ti N Ti N Ti N Ti N Ti N Ti N Al Al Al Al Al Al Al Al Al Al Al Al Al Al Al Al Al Al Al Al Al Al Al Al Al Al Al Al Al Al Al Al Al Al Al Al Al Al S", "lowest_form_A": [[0.0, 0.0, 21.01], [3.0, 3.0, 21.01], [4.49, 1.49, 19.11], [3.0, 0.0, 19.08], [4.51, 4.49, 19.11], [3.0, 3.0, 19.1], [1.51, 4.51, 19.11], [0.0, 3.0, 19.08], [1.49, 1.51, 19.11], [0.0, 0.0, 19.1], [0.0, 6.0, 21.01], [3.0, 9.0, 21.01], [4.49, 7.49, 19.11], [3.0, 6.0, 19.08], [4.51, 10.49, 19.11], [3.0, 9.0, 19.1], [1.51, 10.51, 19.11], [0.0, 9.0, 19.08], [1.49, 7.51, 19.11], [0.0, 6.0, 19.1], [1.0, 2.01, 22.21], [5.01, 4.0, 22.21], [4.0, 1.0, 22.21], [2.01, 5.01, 22.21], [1.0, 8.01, 22.21], [5.01, 10.0, 22.21], [4.0, 7.0, 22.21], [2.01, 11.01, 22.21], [3.01, 3.0, 23.42], [0.01, -0.0, 23.42], [0.01, -0.02, 2.23], [3.02, 2.99, 2.23], [3.01, 2.98, 4.63], [0.02, -0.02, 4.63], [-0.01, -0.02, 7.04], [3.02, 3.01, 7.04], [3.0, 3.04, 9.52], [-0.04, 0.0, 9.52], [2.92, 0.08, 12.84], [1.48, 4.49, 12.67], [2.94, 2.96, 12.86], [1.49, 1.5, 12.79], [0.05, 2.94, 12.82], [4.48, 1.52, 12.75], [0.04, 0.06, 12.86], [4.49, 4.51, 12.76], [1.49, 4.53, 14.85], [-0.01, 3.01, 14.86], [1.49, 1.5, 14.93], [-0.01, 0.0, 14.9], [4.5, 1.5, 14.86], [3.0, -0.0, 14.88], [4.49, 4.5, 14.88], [2.99, 3.01, 14.9], [0.0, 3.0, 16.99], [4.5, 1.5, 17.04], [-0.0, 0.01, 17.01], [4.5, 4.5, 17.04], [3.0, 0.0, 17.0], [1.5, 4.5, 17.03], [2.99, 3.0, 17.0], [1.5, 1.5, 17.05], [3.0, 9.0, 23.43], [0.01, 6.0, 23.43], [0.01, 5.98, 2.26], [3.01, 8.99, 2.26], [3.03, 8.98, 4.68], [0.01, 5.97, 4.67], [-0.04, 5.93, 7.12], [3.06, 9.04, 7.12], [2.96, 9.01, 9.59], [-0.02, 6.04, 9.59], [3.0, 5.99, 12.86], [1.48, 10.52, 12.74], [3.02, 9.04, 12.81], [1.48, 7.51, 12.76], [-0.03, 9.02, 12.86], [4.51, 7.52, 12.67], [-0.05, 5.97, 12.82], [4.49, 10.5, 12.66], [1.49, 10.49, 14.86], [-0.01, 9.01, 14.9], [1.49, 7.51, 14.86], [-0.01, 6.0, 14.88], [4.47, 7.51, 14.85], [2.99, 6.01, 14.9], [4.49, 10.51, 14.84], [2.99, 9.01, 14.88], [-0.0, 9.01, 17.0], [4.5, 7.5, 17.03], [-0.01, 5.99, 17.0], [4.5, 10.5, 17.02], [3.0, 6.0, 17.0], [1.5, 10.51, 17.04], [3.01, 9.01, 17.0], [1.5, 7.5, 17.03], [3.97, 5.03, 1.02], [2.05, 0.95, 1.01], [0.96, 3.95, 1.02], [5.06, 2.03, 1.03], [0.98, 2.02, 3.4], [5.05, 3.95, 3.41], [3.98, 0.94, 3.43], [2.05, 5.02, 3.43], [3.97, 5.03, 5.79], [1.99, 1.0, 5.89], [0.96, 3.92, 5.84], [5.05, 2.02, 5.84], [5.06, 3.94, 8.13], [3.9, 0.98, 8.18], [2.08, 5.07, 8.1], [4.46, 4.54, 10.8], [1.62, 4.67, 10.74], [4.56, 1.64, 10.78], [3.97, 11.03, 1.04], [2.05, 6.96, 1.03], [0.97, 9.95, 1.03], [5.05, 8.04, 1.02], [0.98, 8.01, 3.46], [5.07, 9.94, 3.46], [3.98, 6.95, 3.43], [2.06, 11.02, 3.44], [3.95, 11.05, 5.86], [2.03, 6.96, 5.87], [0.98, 9.94, 5.84], [5.08, 8.04, 5.84], [0.96, 8.04, 8.18], [5.16, 9.84, 8.41], [3.93, 6.92, 8.1], [2.02, 11.09, 8.18], [4.11, 10.88, 10.69], [1.46, 7.53, 10.82], [1.35, 10.44, 10.78], [4.33, 7.37, 10.74], [0.53, 2.47, 9.95]], "top_of_the_easiest_route_A": [[0.0, 0.0, 21.01], [3.0, 3.0, 21.01], [4.49, 1.49, 19.11], [3.0, 0.0, 19.08], [4.51, 4.49, 19.11], [3.0, 3.0, 19.1], [1.51, 4.51, 19.11], [0.0, 3.0, 19.08], [1.49, 1.51, 19.11], [0.0, 0.0, 19.1], [0.0, 6.0, 21.01], [3.0, 9.0, 21.01], [4.49, 7.49, 19.11], [3.0, 6.0, 19.08], [4.51, 10.49, 19.11], [3.0, 9.0, 19.1], [1.51, 10.51, 19.11], [0.0, 9.0, 19.08], [1.49, 7.51, 19.11], [0.0, 6.0, 19.1], [1.0, 2.01, 22.21], [5.01, 4.0, 22.21], [4.0, 1.0, 22.21], [2.01, 5.01, 22.21], [1.0, 8.01, 22.21], [5.01, 10.0, 22.21], [4.0, 7.0, 22.21], [2.01, 11.01, 22.21], [3.0, 3.01, 23.42], [0.0, 0.0, 23.42], [0.01, 0.02, 2.23], [3.01, 3.01, 2.22], [3.01, 3.01, 4.62], [0.01, 0.02, 4.64], [0.03, 0.05, 7.04], [3.04, 3.04, 7.05], [3.44, 4.08, 10.01], [0.08, 0.1, 9.53], [3.05, 0.1, 12.84], [1.48, 4.5, 12.78], [3.08, 3.0, 12.84], [1.49, 1.5, 12.77], [0.01, 2.99, 12.87], [4.5, 1.51, 12.78], [-0.03, -0.08, 12.83], [4.51, 4.48, 12.77], [1.48, 4.5, 14.88], [-0.01, 3.0, 14.91], [1.49, 1.5, 14.87], [0.0, -0.01, 14.88], [4.5, 1.48, 14.92], [2.99, -0.01, 14.89], [4.49, 4.51, 14.92], [2.99, 3.0, 14.9], [0.0, 3.0, 17.0], [4.5, 1.5, 17.05], [0.0, -0.01, 17.0], [4.5, 4.5, 17.05], [3.0, -0.0, 17.0], [1.5, 4.5, 17.04], [3.01, 3.0, 17.01], [1.5, 1.5, 17.04], [3.0, 9.01, 23.44], [0.0, 6.0, 23.43], [0.01, 6.02, 2.25], [3.0, 9.01, 2.26], [3.0, 9.02, 4.68], [0.01, 6.03, 4.67], [-0.01, 6.06, 7.11], [3.02, 9.03, 7.12], [3.02, 9.01, 9.61], [0.0, 5.97, 9.58], [3.06, 5.88, 12.82], [1.48, 10.48, 12.68], [2.94, 8.99, 12.81], [1.49, 7.5, 12.65], [-0.1, 8.99, 12.83], [4.5, 7.48, 12.73], [-0.03, 6.08, 12.82], [4.49, 10.5, 12.76], [1.52, 10.5, 14.84], [0.0, 9.0, 14.86], [1.52, 7.49, 14.83], [-0.0, 6.0, 14.88], [4.5, 7.5, 14.85], [2.99, 6.0, 14.88], [4.49, 10.49, 14.85], [3.0, 8.99, 14.87], [-0.0, 9.0, 16.99], [4.5, 7.5, 17.03], [-0.0, 6.01, 17.01], [4.5, 10.5, 17.03], [3.0, 6.0, 17.0], [1.5, 10.5, 17.02], [2.99, 9.0, 17.0], [1.5, 7.5, 17.02], [3.97, 5.05, 1.01], [2.05, 0.96, 1.02], [0.95, 3.96, 1.02], [5.06, 2.06, 1.01], [0.96, 2.06, 3.41], [5.05, 3.98, 3.41], [3.98, 0.99, 3.43], [2.04, 5.05, 3.42], [3.93, 5.09, 5.74], [2.07, 0.99, 5.81], [0.99, 3.99, 5.84], [5.04, 2.07, 5.88], [1.06, 2.09, 8.16], [5.02, 4.11, 8.04], [3.95, 1.05, 8.31], [2.05, 5.05, 8.17], [1.59, 1.57, 10.79], [1.27, 4.33, 10.82], [3.97, 11.04, 1.03], [2.05, 6.97, 1.03], [0.96, 9.96, 1.03], [5.04, 8.05, 1.02], [0.96, 8.06, 3.45], [5.04, 9.99, 3.46], [3.98, 6.99, 3.43], [2.05, 11.05, 3.44], [3.97, 11.07, 5.87], [2.05, 6.98, 5.86], [0.95, 9.96, 5.84], [5.07, 8.09, 5.85], [1.09, 7.95, 8.28], [5.11, 9.96, 8.2], [3.98, 6.93, 8.21], [2.1, 11.13, 8.13], [4.45, 10.58, 10.81], [1.87, 7.12, 10.72], [1.72, 10.77, 10.77], [4.64, 7.6, 10.79], [5.26, 2.75, 9.93]]}, "run_times": ["search for forms and paths on the learned potential PET-MAD (135 atoms): 4,363 s on 16 vCPUs (AMD EPYC).", "r²SCAN relaxations of forms, paths and saddles in the DFT code, 9 runs (135 atoms): 22 to 82 s each on one H100.", "force constants on the learned potential PET-MAD, from which DFT's optimiser starts, 7 runs (135 atoms): 41 to 187 s each on 8 vCPUs (AMD EPYC).", "search for forms and paths on the learned potential PET-MAD, 10 runs (95 to 135 atoms): 2 to 1,179 s each on 8 vCPUs (AMD EPYC, Intel Xeon).", "r²SCAN single point, with a search for lower electronic states, in the DFT code, 9 runs (135 atoms): 36 to 48 s each on one H100.", "PBEsol stresses of the perfect crystal, for its lattice, in the DFT code (6 atoms): 51 s on 16 vCPUs (AMD EPYC).", "PBEsol single point, with a search for lower electronic states, in the DFT code, 3 runs (135 atoms): 23 s each on one H100.", "RPBE stresses of the perfect crystal, for its lattice, in the DFT code (6 atoms): 49 s on 16 vCPUs (AMD EPYC).", "RPBE single point, with a search for lower electronic states, in the DFT code, 3 runs (135 atoms): 22 to 25 s each on one H100.", "r²SCAN single point, with a search for lower electronic states, in the DFT code (136 atoms): 39 s on one H200.", "PBEsol single point, with a search for lower electronic states, in the DFT code (136 atoms): 20 s on one H200.", "RPBE single point, with a search for lower electronic states, in the DFT code (136 atoms): 23 s on one H200.", "r²SCAN relaxations of forms, paths and saddles in the DFT code, 7 runs (95 atoms): 243 to 652 s each on 8 vCPUs (AMD EPYC 9755).", "r²SCAN single point, with a search for lower electronic states, in the DFT code, 5 runs (95 to 96 atoms): 389 to 665 s each on 8 vCPUs (AMD EPYC, AMD EPYC 9755).", "PBEsol single point, with a search for lower electronic states, in the DFT code, 4 runs (95 to 96 atoms): 208 to 245 s each on 8 vCPUs (AMD EPYC, AMD EPYC 9755).", "RPBE single point, with a search for lower electronic states, in the DFT code, 4 runs (95 to 96 atoms): 218 to 253 s each on 8 vCPUs (AMD EPYC, AMD EPYC 9755)."]}